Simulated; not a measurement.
{"material": "P2₁/c Pb₂O₃(100) on Pm-3m Rb₃AuO(110)", "family": "junctions of semiconductors and insulators", "design": {"substrate": "Rb3AuO", "film": "Pb2O3", "fit": 1}, "method": "One abrupt interface between two stoichiometric slabs in vacuum, at 0 K, with the film strained to the substrate. Indices are on the axes of each space group's standard setting. Each crystal was relaxed beforehand in r²SCAN+rVV10 in VASP. The learned potential PET-MAD ranked its faces and endings, and with D3 chose the arrangement, and but for magnetic metals and some other magnets set the film's thinning and inner displacements and each slab's far face, which DFT holds as they are. r²SCAN+rVV10 in our DFT code (PAW, 480 eV, dipole correction) relaxed up to 6 Å on each side of the interface, and the same atoms of each slab alone, for up to three pairs of endings. The values are those of the pair with the highest work of separation less the cost of its two cuts, which is the potential's less what the bare slabs gain in DFT. Band edges are those of the unstrained bulk crystals in HSE06, plus any spin–orbit shift from r²SCAN in VASP, lined up by the atoms' potentials in each slab's middle, and followed to the interface along any field there.", "check_against_measurements": {"summary": "The valence offsets were compared with published measurements on 103 pairs, whatever face was measured, and the conduction offsets on 40, many of them derived from measured gaps. They were 0.91 and 0.93 eV off (root mean square). Half of the valence offsets were within 0.38 eV, but 19 missed by over 1 eV, and the worst by 3.9 eV. Sorted afterwards, those with a face that is said to be made neutral by a partly filled plane, or with a warning of a field, did no better than predicting no change, and those with a gap of over 6 eV were about 1.2 eV off. The work and the dipole are unchecked. About a fifth of the library was added after this comparison: most of its magnets, ordered alloys and semimetals, every crystal of over 24 atoms, and those with Pr, Nd or a noble gas.", "properties": {"valence offset": {"bar": "missed, with a mean error in a change of 0.92 eV, against a bar of 0.35 and 1.76 for predicting no change", "least_change_taken_as_resolved": "0.95 eV"}, "conduction offset": {"bar": "missed, with a mean error in a change of 0.70 eV, against a bar of 0.35 and 1.42 for predicting no change", "least_change_taken_as_resolved": "0.95 eV"}}}, "warnings": ["Nothing tests how far the two crystals would react in time, or whether this interface could be grown. Other faces, endings or oxygen contents can give very different values."], "caution": "Some of these results are doubtful; see the notes after them.", "substrate": {"formula": "Rb3AuO", "space_group": "Pm-3m", "lattice_lengths_A": [5.462, 5.462, 5.462], "face": "(110)", "cells_in_the_ending": 1, "outer_planes_before_relaxing": "Rb, RbAuO at 1.9 Å (the cut goes through a plane of Rb₂, and leaves it partly filled, with Rb)", "on_the_relaxed_bare_face": "each element's outermost atom lies at a depth of 0.0 Å for Rb, 1.4 Å for O and 1.7 Å for Au", "hse06_gap_eV": 0.97, "r2scan_rvv10_gap_without_spin_orbit_coupling_eV": 0.21, "spin_orbit_coupling_included": true, "bare_ionisation_energy_eV": 1.97, "bare_electron_affinity_eV": 1.0}, "film": {"formula": "Pb2O3", "space_group": "P2_1/c", "lattice_lengths_A": [7.562, 5.659, 7.824], "face": "(100)", "cells_in_the_ending": 1, "outer_planes_before_relaxing": "Pb₂O₂, O₂ at 1.4 Å, Pb₂O₂ at 2.2 Å", "on_the_relaxed_bare_face": "each element's outermost atom lies at a depth of 0.0 Å for Pb and 0.1 Å for O", "note": "The lattice lengths are the unstrained crystal's, and the bare levels the strained film's.", "hse06_gap_eV": 1.99, "r2scan_rvv10_gap_without_spin_orbit_coupling_eV": 1.41, "spin_orbit_coupling_included": true, "bare_ionisation_energy_eV": 6.05, "bare_electron_affinity_eV": 4.06}, "fit": "1 cell of Pb₂O₃(100) on 1 of Rb₃AuO(110), with [010] along [001], in 42.2 Å² and 110 atoms; the film is strained by −1.3% and −3.5% in the plane and +2.7% along its normal", "values": {"valence_offset_eV": -1.25, "conduction_offset_eV": -0.23, "work_of_separation_J_per_m2": 0.48, "shortest_distance_across_A": 2.78, "interface_dipole_eV": 2.83, "alignment": "staggered (type II), with the lower conduction edge in Pb₂O₃ and the higher valence edge in Rb₃AuO"}, "standard_errors": {"valence_offset_eV": 0.2, "conduction_offset_eV": 0.2, "interface_dipole_eV": 0.2}, "definitions": {"valence_offset_eV": "The film's valence edge less the substrate's.", "conduction_offset_eV": "The film's conduction edge less the substrate's.", "work_of_separation_J_per_m2": "The energy to part the interface into two relaxed slabs, with the film still strained.", "shortest_distance_across_A": "The shortest distance between an atom of the substrate and one of the film.", "interface_dipole_eV": "How far joining raises the film's levels against the substrate's, from where a common vacuum level puts them.", "standard_errors": "Rough allowances for tied endings, a field in a slab, charge in r²SCAN's bands or a semimetal's gap on the k-mesh. They aren't statistical, and leave out the method's own error."}, "search": ["the learned potential PET-MAD, with D3's dispersion, relaxed 32 placings, and has a work of separation of 0.67 J/m² for this one", "Rb₃AuO ends, before relaxing and in one cell of its face, in Rb, RbAuO at 1.9 Å (the cut goes through a plane of Rb₂, and leaves it partly filled, with Rb)", "Pb₂O₃ ends, before relaxing and in one cell of its face, in Pb₂O₂, O₂ at 1.4 Å, Pb₂O₂ at 2.2 Å"], "other_endings": [], "bonding": "shortest distance across 2.78 Å (O–Rb, the film's atom first); contacts within 1.17 times their covalent radii and 0.7 Å of both atoms' shortest: O–Rb 4.7 per nm² at 2.78–3.08 Å, Pb–Rb 2.4 per nm² at 3.74 Å", "structure": {"cell_A": [[5.462, 0.0, 0.0], [0.0, 7.725, 0.0], [0.0, 0.0, 64.8]], "symbols": "Rb Rb Au O Rb Rb Rb Au O Rb Rb Rb Au O Rb Rb Rb Au O Rb Rb Rb Au O Rb Rb Rb Au O Rb Pb Pb O O O O Pb Pb O O O O Pb Pb O O O O Pb Pb Pb Pb O O O O Pb Pb O O O O Pb Pb O O O O Pb Pb Pb Pb O O O O Pb Pb O O O O Pb Pb O O O O Pb Pb Pb Pb O O O O Pb Pb O O O O Pb Pb O O O O Pb Pb", "substrate_atoms": 30, "positions_from_the_learned_potential_A": [[2.73, 2.15, 6.81], [0.0, 7.26, 8.22], [5.46, 3.55, 8.57], [2.73, 0.12, 8.27], [2.73, 5.57, 9.99], [2.74, 1.66, 10.49], [0.0, 3.86, 12.15], [0.0, 0.0, 12.15], [2.73, 3.86, 12.15], [2.73, 1.93, 14.08], [2.73, 5.79, 14.08], [0.0, 0.0, 16.01], [0.0, 3.86, 16.01], [2.73, 0.0, 16.01], [2.73, 5.79, 17.94], [2.73, 1.93, 17.94], [0.0, 3.86, 19.87], [0.0, 0.0, 19.87], [2.73, 3.86, 19.87], [2.73, 1.93, 21.8], [2.73, 5.79, 21.8], [0.0, 0.0, 23.73], [0.0, 3.86, 23.73], [2.73, 0.0, 23.73], [2.74, 5.55, 25.48], [2.74, 1.5, 26.08], [0.04, 3.45, 27.67], [5.43, 7.25, 27.33], [2.77, 3.83, 27.42], [2.58, 5.79, 29.3], [2.43, 6.39, 57.99], [2.22, 2.52, 57.99], [0.46, 5.44, 57.88], [4.18, 1.58, 57.87], [3.11, 4.28, 56.72], [1.54, 0.42, 56.72], [5.03, 1.12, 56.08], [5.08, 4.99, 56.08], [0.71, 3.04, 55.91], [3.94, 6.9, 55.91], [1.29, 5.68, 54.76], [3.36, 1.82, 54.76], [2.3, 7.63, 54.65], [2.35, 3.76, 54.66], [4.27, 4.52, 54.07], [0.38, 0.65, 54.07], [1.66, 3.34, 52.7], [2.98, 7.2, 52.7], [4.97, 2.68, 52.59], [5.14, 6.54, 52.59], [2.41, 1.14, 50.97], [2.23, 5.0, 50.96], [0.25, 0.47, 50.85], [4.39, 4.33, 50.85], [3.16, 7.05, 49.55], [1.49, 3.19, 49.55], [5.07, 4.01, 48.87], [5.04, 0.15, 48.87], [0.6, 5.94, 48.69], [4.04, 2.08, 48.69], [1.31, 0.79, 47.71], [3.33, 4.65, 47.71], [2.3, 2.72, 47.53], [2.34, 6.59, 47.53], [4.22, 7.41, 46.86], [0.43, 3.55, 46.85], [1.66, 6.26, 45.55], [2.98, 2.4, 45.55], [4.97, 5.6, 45.44], [5.14, 1.73, 45.44], [2.41, 4.06, 43.82], [2.23, 0.19, 43.81], [0.25, 3.39, 43.7], [4.39, 7.25, 43.7], [3.16, 2.25, 42.4], [1.49, 6.11, 42.4], [5.07, 6.93, 41.72], [5.04, 3.07, 41.72], [0.6, 1.14, 41.54], [4.04, 5.0, 41.54], [1.31, 3.71, 40.56], [3.33, 7.58, 40.56], [2.3, 5.65, 40.38], [2.34, 1.78, 40.38], [4.22, 2.6, 39.71], [0.43, 6.47, 39.71], [1.66, 1.46, 38.4], [2.98, 5.32, 38.4], [4.97, 0.8, 38.29], [5.14, 4.66, 38.29], [2.41, 6.98, 36.67], [2.23, 3.12, 36.67], [0.25, 6.31, 36.55], [4.39, 2.45, 36.55], [3.12, 5.14, 35.14], [1.55, 1.3, 35.13], [5.07, 2.04, 34.6], [5.04, 5.9, 34.59], [0.6, 3.99, 34.39], [4.05, 0.13, 34.39], [1.2, 6.63, 33.31], [3.46, 2.76, 33.27], [2.35, 0.81, 33.14], [2.3, 4.68, 33.16], [4.26, 5.38, 32.46], [0.39, 1.54, 32.48], [1.46, 4.26, 31.32], [3.14, 0.27, 31.32], [4.93, 3.31, 31.31], [5.2, 7.24, 31.3]], "relaxed_positions_A": [[2.73, 2.15, 6.81], [0.0, 7.26, 8.22], [5.46, 3.55, 8.57], [2.73, 0.12, 8.27], [2.73, 5.57, 9.99], [2.74, 1.66, 10.49], [0.0, 3.86, 12.15], [0.0, 0.0, 12.15], [2.73, 3.86, 12.15], [2.73, 1.93, 14.08], [2.73, 5.79, 14.08], [0.0, 0.0, 16.01], [0.0, 3.86, 16.01], [2.73, 0.0, 16.01], [2.73, 5.79, 17.94], [2.73, 1.93, 17.94], [0.0, 3.86, 19.87], [0.0, 0.0, 19.87], [2.73, 3.86, 19.87], [2.73, 1.93, 21.8], [2.73, 5.79, 21.8], [0.0, 0.0, 23.73], [0.0, 3.86, 23.73], [2.73, 0.0, 23.73], [2.74, 5.54, 25.44], [2.73, 1.46, 26.13], [0.04, 3.46, 27.6], [5.42, 7.24, 27.36], [2.78, 3.84, 27.39], [2.58, 5.77, 29.28], [2.42, 6.39, 57.98], [2.22, 2.53, 57.98], [0.46, 5.45, 57.87], [4.18, 1.58, 57.86], [3.11, 4.28, 56.71], [1.53, 0.42, 56.71], [5.03, 1.13, 56.07], [5.08, 4.99, 56.07], [0.7, 3.05, 55.9], [3.94, 6.91, 55.9], [1.29, 5.68, 54.75], [3.35, 1.82, 54.75], [2.3, 7.63, 54.64], [2.34, 3.77, 54.64], [4.26, 4.52, 54.05], [0.37, 0.66, 54.06], [1.66, 3.34, 52.69], [2.98, 7.21, 52.69], [4.96, 2.68, 52.58], [5.14, 6.54, 52.57], [2.41, 1.14, 50.95], [2.23, 5.0, 50.95], [0.25, 0.47, 50.84], [4.39, 4.33, 50.84], [3.15, 7.05, 49.53], [1.48, 3.19, 49.53], [5.07, 4.01, 48.86], [5.03, 0.15, 48.86], [0.6, 5.94, 48.68], [4.04, 2.08, 48.68], [1.31, 0.79, 47.7], [3.33, 4.66, 47.7], [2.3, 2.73, 47.52], [2.34, 6.59, 47.52], [4.21, 7.41, 46.84], [0.42, 3.55, 46.84], [1.66, 6.27, 45.54], [2.98, 2.4, 45.54], [4.96, 5.61, 45.43], [5.14, 1.74, 45.43], [2.41, 4.06, 43.8], [2.23, 0.2, 43.8], [0.25, 3.39, 43.69], [4.39, 7.26, 43.69], [3.15, 2.25, 42.39], [1.48, 6.11, 42.39], [5.07, 6.93, 41.71], [5.03, 3.07, 41.71], [0.6, 1.14, 41.53], [4.04, 5.01, 41.53], [1.31, 3.72, 40.55], [3.33, 7.58, 40.55], [2.3, 5.65, 40.37], [2.34, 1.79, 40.37], [4.21, 2.61, 39.7], [0.42, 6.47, 39.69], [1.66, 1.46, 38.39], [2.98, 5.33, 38.39], [4.96, 0.8, 38.28], [5.14, 4.66, 38.28], [2.41, 6.99, 36.66], [2.23, 3.12, 36.65], [0.25, 6.32, 36.54], [4.39, 2.45, 36.54], [3.09, 5.14, 35.14], [1.57, 1.3, 35.13], [5.08, 2.03, 34.59], [5.03, 5.89, 34.58], [0.6, 3.98, 34.39], [4.05, 0.12, 34.39], [1.2, 6.63, 33.29], [3.45, 2.76, 33.26], [2.36, 0.81, 33.12], [2.29, 4.68, 33.14], [4.25, 5.38, 32.45], [0.38, 1.53, 32.48], [1.44, 4.25, 31.31], [3.17, 0.28, 31.3], [4.91, 3.3, 31.3], [5.22, 7.22, 31.29]], "largest_force_eV_per_A": 0.042}, "notes_on_the_results": {"warnings": ["Rb₃AuO's bare levels, and so the dipole, are those of its partly filled plane, and may be far from a real surface's. So may the line-up, where the crystals hardly bond.", "In r²SCAN's narrower gaps the two crystals' bands overlap, so charge that passes between them may make the offsets too small."]}, "run_times": ["structure search with the learned potential PET-MAD and D3 (110 atoms): 272 s on 16 vCPUs (Intel Xeon).", "r²SCAN+rVV10 potentials and edges of a bulk crystal in our DFT code, 2 runs (5 to 20 atoms): 10 to 25 s each on 16 vCPUs (Intel Xeon).", "HSE06 band edges of a bulk crystal in our DFT code (5 atoms): 9 s on 16 vCPUs (AMD EPYC).", "HSE06 band edges of a bulk crystal in our DFT code (20 atoms): 13 s on 60 vCPUs (AMD EPYC).", "r²SCAN+rVV10 relaxation of a slab in our DFT code, 3 runs (30 to 110 atoms): 65 to 545 s each on 16 vCPUs (Intel Xeon).", "r²SCAN+rVV10 single point of a slab in our DFT code, 3 runs (30 to 110 atoms): 42 to 527 s each on 16 vCPUs (Intel Xeon)."]}